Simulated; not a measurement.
{"material": "amorphous Mg₃₈Si₃₅Sc₂₇ oxide", "family": "silicate, aluminate and oxynitride glasses", "design": {"Al": 0, "Mg": 38, "Sr": 0, "La": 0, "Y": 0, "Sc": 27, "Ta": 0, "Ti": 0, "nitrogen": 0}, "nominal_atomic_percent": {"Mg": 15.29, "Si": 14.09, "Sc": 10.87, "O": 59.76}, "method": "One small cell of this glass, which a learned potential quenched from the melt. r²SCAN in the DFT code relaxed the atoms without spin, in a cell whose volume the potential had set, and HSE06 was run on the result. A gap lies between a cell's highest filled and lowest empty levels at Γ, so tail and defect states count. The formation energy is from the elements' crystals and O₂ and N₂ molecules, with no correction. The quench is many orders of magnitude faster than any real melt's, and the glass has no hydrogen or pores, so a deposited film may be denser or lighter. This composition may crystallise or unmix when it is really melted.", "check_against_measurements": "None of these values has been checked against measurements.", "atoms_in_the_cell": {"Mg": 12, "O": 46, "Sc": 8, "Si": 11}, "shows_crystalline_order": false, "formation_energy_ev_per_atom": -3.122, "r2scan_gap_ev": 4.307, "hse06_gap_ev": 5.363, "relaxation": {"converged": true, "steps": 7, "energy_change_ev": -0.074, "largest_force_left_ev_per_angstrom": 0.042}, "structure_from_the_learned_potential": {"cubic_cell_side_angstrom": 9.81, "positions_angstrom": {"Mg": [[7.723, 5.35, 3.422], [4.338, 8.789, 9.011], [6.822, 9.793, 6.505], [4.601, 3.234, 1.209], [2.117, 3.833, 6.101], [0.017, 5.789, 7.525], [2.442, 8.336, 6.042], [1.762, 2.865, 2.615], [3.593, 1.919, 4.63], [2.64, 7.206, 2.528], [6.767, 8.753, 1.718], [9.612, 3.04, 9.802]], "O": [[0.685, 1.433, 4.097], [7.74, 3.41, 4.259], [5.072, 3.138, 4.264], [3.699, 9.794, 5.182], [8.5, 1.072, 5.991], [5.743, 4.864, 0.506], [4.998, 9.206, 2.971], [5.445, 6.02, 7.604], [9.732, 8.923, 4.499], [4.783, 2.698, 8.936], [1.187, 0.204, 6.462], [5.986, 8.379, 5.364], [5.298, 0.528, 7.765], [6.112, 5.3, 4.914], [0.621, 6.914, 3.16], [2.547, 3.767, 4.173], [0.26, 1.935, 1.556], [6.426, 2.318, 1.526], [6.982, 6.699, 2.119], [3.47, 1.678, 2.583], [8.212, 0.209, 2.49], [8.998, 7.169, 9.489], [1.864, 6.355, 0.977], [3.346, 5.373, 6.201], [7.926, 8.343, 7.354], [7.922, 5.232, 7.474], [8.848, 4.399, 1.96], [3.407, 2.388, 6.61], [0.27, 9.383, 8.822], [0.476, 2.12, 8.164], [0.616, 4.795, 9.362], [5.219, 7.582, 0.492], [7.787, 2.809, 8.899], [2.462, 9.142, 2.007], [3.41, 7.695, 7.635], [0.317, 4.167, 6.451], [2.771, 0.706, 8.498], [3.575, 7.394, 4.405], [2.636, 3.778, 1.043], [4.687, 0.338, 0.633], [8.395, 6.587, 4.801], [6.491, 3.134, 6.582], [7.52, 9.439, 9.69], [3.169, 5.25, 8.725], [4.365, 5.904, 2.41], [0.878, 7.062, 6.018]], "Sc": [[6.996, 6.668, 6.34], [4.04, 5.113, 4.276], [8.115, 2.362, 2.5], [6.359, 4.316, 8.439], [6.427, 1.377, 9.601], [8.662, 3.052, 6.949], [9.625, 6.078, 1.235], [0.353, 0.129, 2.441]], "Si": [[2.156, 5.008, 0.136], [3.851, 0.214, 2.01], [5.573, 6.255, 1.336], [8.611, 8.585, 8.824], [0.032, 7.261, 4.652], [4.632, 8.656, 4.509], [3.832, 6.131, 7.532], [0.051, 0.545, 5.294], [4.056, 1.657, 7.875], [1.17, 0.697, 8.056], [6.346, 3.656, 5.068]]}}, "structure_relaxed_by_dft": {"cubic_cell_side_angstrom": 9.81, "positions_angstrom": {"Mg": [[7.722, 5.35, 3.416], [4.355, 8.772, 9.005], [6.825, 9.79, 6.499], [4.583, 3.238, 1.2], [2.125, 3.83, 6.087], [0.047, 5.749, 7.467], [2.449, 8.344, 6.03], [1.777, 2.877, 2.593], [3.591, 1.928, 4.619], [2.668, 7.209, 2.515], [6.747, 8.751, 1.74], [9.601, 3.075, 0.023]], "O": [[0.701, 1.423, 4.13], [7.722, 3.41, 4.221], [5.06, 3.162, 4.289], [3.681, 9.804, 5.151], [8.519, 1.062, 6.005], [5.775, 4.854, 0.502], [5.006, 9.218, 2.964], [5.455, 6.024, 7.588], [9.751, 8.915, 4.501], [4.784, 2.681, 8.937], [1.183, 0.19, 6.495], [5.975, 8.399, 5.355], [5.28, 0.514, 7.747], [6.13, 5.303, 4.925], [0.636, 6.915, 3.154], [2.541, 3.767, 4.162], [0.247, 1.949, 1.594], [6.407, 2.299, 1.537], [6.938, 6.699, 2.152], [3.488, 1.697, 2.56], [8.217, 0.225, 2.504], [8.932, 7.218, 9.595], [1.889, 6.349, 0.973], [3.335, 5.381, 6.189], [7.916, 8.343, 7.381], [7.933, 5.263, 7.473], [8.848, 4.401, 1.909], [3.404, 2.386, 6.608], [0.242, 9.389, 8.839], [0.48, 2.123, 8.21], [0.622, 4.826, 9.33], [5.177, 7.543, 0.489], [7.783, 2.82, 8.911], [2.464, 9.15, 2.032], [3.418, 7.697, 7.617], [0.306, 4.129, 6.423], [2.766, 0.695, 8.505], [3.588, 7.399, 4.388], [2.619, 3.764, 0.998], [4.68, 0.319, 0.625], [8.419, 6.57, 4.807], [6.533, 3.13, 6.573], [7.488, 9.473, 9.706], [3.195, 5.254, 8.711], [4.351, 5.833, 2.397], [0.901, 7.046, 6.006]], "Sc": [[6.998, 6.672, 6.335], [4.046, 5.107, 4.285], [8.107, 2.348, 2.505], [6.375, 4.341, 8.436], [6.407, 1.404, 9.607], [8.675, 3.013, 6.961], [9.652, 6.078, 1.236], [0.352, 0.151, 2.464]], "Si": [[2.163, 5.018, 0.106], [3.845, 0.222, 2.003], [5.562, 6.236, 1.339], [8.577, 8.599, 8.863], [0.048, 7.254, 4.646], [4.625, 8.67, 4.495], [3.843, 6.137, 7.513], [0.068, 0.521, 5.314], [4.048, 1.645, 7.872], [1.159, 0.696, 8.085], [6.356, 3.662, 5.066]]}}, "run_times": ["a learned potential's quench at 7 K/ps in LAMMPS, 4 melts to a run, 4 runs (398 to 400 atoms): 3,752 to 4,596 s each on 4 vCPUs (AMD EPYC).", "a learned potential's quench of 6 small cells in LAMMPS (77 atoms): 221 s on 4 vCPUs (AMD EPYC).", "r²SCAN relaxation, 6 runs (77 to 82 atoms): 38 to 66 s each on 16 vCPUs (Intel Xeon).", "r²SCAN single point, 6 runs (77 to 82 atoms): 7 to 13 s each on 16 vCPUs (Intel Xeon).", "HSE06 single point, 6 runs (77 to 82 atoms): 18 to 30 s each on 16 vCPUs (Intel Xeon)."]}